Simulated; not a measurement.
{"formula": "NaCa3SbO6", "space_group": "R-3c", "property": "orbital make-up of the electronic states", "method": {"name": "r²SCAN, with Löwdin's projections of the states", "program": "our DFT code", "known_error": "In our tests on 61 crystals, our DFT code and VASP agreed within 0.05 eV on a centre and 1 point on a share nine times in ten, but another choice of orbitals often changes a share by 10 to 60% of itself, and typically moves a centre by 0.1 eV, or by 0.3 for an early metal's d and 0.7 for a metal's p."}, "notes": ["Our DFT code projects the states on free atoms' orbitals, made orthogonal by Löwdin's method, and our own script averages over energy, so counts and shares are approximate.", "A shell's centre is the mean energy of the middle 80% of its filled states, over all its element's atoms, and its marks are the means around their 10% and 90% points. Its count includes its share of the bonds, so a formally empty shell has one too.", "What a shell has below the lowest energy that is counted, as in the 2s bands of N, O and F, is left out, so its count can be short.", "Energies are from the valence-band top, and states are counted down to −12 eV, or −17 for Sb 5s. A shell may have gaps between its marks, so its centre is a mean and needn't be a level. Weight in a distant band can pull a mark far out, and the centre too.", "The shares of the highest filled and the lowest empty state are means over any states that are degenerate with them. Those within 0.3 eV can differ, since a flatter band nearby can outweigh that state.", "The empty d shell of Ca is projected on for the shares, and not for the counts.", "The d shell of Ca is wide enough to take in part of the neighbours' states, so its weight in the filled states can be too high.", "These states are calculated without spin–orbit coupling, which would split Sb 5p.", "The remaining notes are on the crystal's structure and ground state.", "The gap in r²SCAN is typically 20 to 30% too narrow, by our tests."], "caution": "Some of these results are doubtful; see the notes after them.", "structure": {"cell": {"a": 9.391, "c": 11.206}, "sites": [["Na", "6a", 0, 0, 0.25], ["Ca", "18e", 0.3443, 0, 0.25], ["Sb", "6b", 0, 0, 0], ["O", "36f", 0.0358, 0.1905, 0.3998]], "relaxed_in": "r²SCAN", "starting_structure": "a guess, made by putting other elements into another crystal's structure, and relaxing or resizing it with learned potentials"}, "values": {"filled_shells": {"Sb 5s": {"electrons_per_atom": 0.7, "centre_eV": -7.06, "lower_mark_eV": -7.2, "upper_mark_eV": -7.0}, "Sb 5p": {"electrons_per_atom": 1.1, "centre_eV": -3.86, "lower_mark_eV": -4.1, "upper_mark_eV": -3.4}, "O 2p": {"electrons_per_atom": 5.3, "centre_eV": -1.58, "lower_mark_eV": -4.0, "upper_mark_eV": -0.3}}, "shares_within_0.3_eV_of_the_valence_band_top_percent": {"O 2p": 96, "Ca 3d": 2, "the rest": 1}, "shares_within_0.3_eV_of_the_conduction_band_bottom_percent": {"Sb 5s": 17, "O 2p": 16, "Ca 3d": 7, "the rest": 60}, "shares_of_the_highest_filled_state_percent": {"O 2p": 97, "Ca 3d": 1, "the rest": 1}, "shares_of_the_lowest_empty_state_percent": {"Sb 5s": 16, "O 2p": 12, "Ca 3d": 7, "the rest": 65}}, "ground_state": {"method": "r²SCAN", "program": "our DFT code", "energy_above_hull_meV_per_atom": 0, "magnetic_order": "none"}, "notes_on_the_results": {"notes": ["The rest of the states lies in shells that aren't named, such as most elements' outer s, or in no orbital, as between the atoms. At the conduction-band bottom it is so large that the named shells are a poor description. Most metals' empty p shells aren't projected on, so their neighbours' counts and shares take in part of that weight."]}, "run_times": {"this_property": ["Our DFT code, r²SCAN single point with density of states, 2 runs (22 atoms, 4×4×4 k-mesh, 9×9×9 k-mesh for the density of states): 17 to 21 s each on 16 vCPUs.", "Of these, the runs added for the analysis of the shells (methods run: r²SCAN) used 5.6 vCPU-minutes.", "Of these, the runs added for the analysis of the band edges (methods run: r²SCAN) used 4.5 vCPU-minutes.", "A calculation may also rest on runs that weren't added for it."]}}